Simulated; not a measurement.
{"formula": "CaP7", "space_group": "P2_1/c", "property": "elastic stiffness", "method": {"name": "r²SCAN, from the stresses under strains of about 1% with the atoms relaxed, at 0 K", "program": "dft", "known_error": "In our tests of r²SCAN on semiconductors and insulators without moments, the bulk modulus was typically 6% from the measured one (167 crystals), and the shear modulus 4%, mostly too high (57)."}, "notes": ["The constants are the independent ones, in Voigt's notation, with x along a and y in the plane of a and b.", "The first three moduli are a polycrystal's, as Hill's means of Reuss's and Voigt's bounds, and they give the sound speeds and the Debye temperature. The hydrostatic bulk modulus is a single crystal's, in the limit of zero pressure. The minimum conductivity is Cahill's estimate of what vibrations alone would carry in the same solid fully disordered, at high temperature, and isn't the crystal's.", "An elastically stable crystal can still have unstable vibrations.", "The remaining notes are on the crystal's structure and ground state.", "The gap in r²SCAN is typically 20 to 30% too narrow, by our tests."], "structure": {"cell": {"a": 10.416, "b": 5.698, "c": 13.187, "beta": 122.76}, "sites": [["Ca", "4e", 0.2411, 0.1054, 0.2769], ["P", "4e", 0.0002, 0.5395, 0.9173], ["P", "4e", 0.0437, 0.2014, 0.8636], ["P", "4e", 0.2153, 0.0514, 0.0404], ["P", "4e", 0.223, 0.702, 0.9715], ["P", "4e", 0.3613, 0.5886, 0.2754], ["P", "4e", 0.4193, 0.5608, 0.1388], ["P", "4e", 0.4252, 0.2146, 0.0666]], "relaxed_in": "r²SCAN", "starting_structure": "a guess, made by putting other elements into another crystal's structure, and relaxing or resizing it with learned potentials"}, "values": {"bulk_modulus_GPa": 45.5, "shear_modulus_GPa": 28.3, "young_modulus_GPa": 70.3, "poisson_ratio": 0.24, "elastically_stable": true, "elastic_constants_GPa": {"C11": 68.7, "C12": 27.0, "C13": 34.0, "C22": 135, "C23": 21.3, "C33": 60.2, "C44": 26.5, "C55": 39.3, "C66": 32.8, "C15": 7.8, "C25": 8.2, "C35": 4.1, "C46": 13.3}, "density_g_per_cm3": 2.59, "hydrostatic_bulk_modulus_GPa": 43.3, "bulk_modulus_bounds_GPa": [43.3, 47.6], "shear_modulus_bounds_GPa": [24.7, 31.8], "universal_anisotropy_index": 1.5, "bulk_over_shear_modulus": 1.61, "young_moduli_along_x_y_z_GPa": [47.2, 122, 42.9], "linear_compressibilities_along_x_y_z_per_TPa": [7.88, 4.33, 10.9], "longitudinal_sound_speed_km_per_s": 5.66, "transverse_sound_speed_km_per_s": 3.3, "mean_sound_speed_km_per_s": 3.66, "debye_temperature_K": 398, "minimum_lattice_thermal_conductivity_W_per_m_K": 0.91}, "ground_state": {"method": "r²SCAN", "program": "dft", "energy_above_hull_meV_per_atom": 0, "magnetic_order": "none"}, "run_times": {"this_property": ["r²SCAN relaxation in a fixed cell for the elastic constants, 9 runs (32 atoms, 32 k-points): from 14 s to 42 s (both of those: 6 steps) on 16 vCPUs (AMD EPYC), summing to 4.3 min."]}}